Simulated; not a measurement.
{"formula": "NaBr3", "space_group": "Pnma", "property": "Bader charges", "method": {"name": "r²SCAN+rVV10, with Bader's analysis of the density", "program": "our DFT code", "known_error": "In our tests on over 100 crystals, our DFT code's and VASP's mean charges of an element differed by 0.01 e in the median, and by about 0.3 e at most, in perchlorates, where our DFT code's match a calculation with all the electrons."}, "notes": ["Sites are numbered by element in the order of the structure's list, and are given only where an element's atoms differ by 0.05 e or more.", "A Bader charge is not an oxidation state: in a salt it's usually smaller, and in an alloy it also counts how the atoms share the space.", "Our own script averages the atoms' charges, and gives any maximum of the density on a bond between two like atoms of a non-metal or metalloid to those atoms.", "The remaining notes are on the crystal's structure and ground state.", "The gap of a halide in r²SCAN+rVV10 is typically 25 to 35% too narrow, by our tests."], "values": {"mean_charges_e": {"Na": 0.89, "Br": -0.3}, "charges_of_unlike_sites_e": {"Br1": -0.04, "Br2": -0.53, "Br3": -0.32}, "mean_basin_volumes_Å3": {"Na": 10.3, "Br": 36.8}}, "structure": {"cell": {"a": 8.82, "b": 5.718, "c": 9.945}, "sites": [["Na", "4c", 0.152, 0.25, 0.0495], ["Br", "4c", 0.1429, 0.25, 0.4456], ["Br", "4c", 0.3778, 0.25, 0.6161], ["Br", "4c", 0.4261, 0.25, 0.2136]], "relaxed_in": "r²SCAN+rVV10", "starting_structure": "a guess, made by putting other elements into another crystal's structure, and relaxing or resizing it with learned potentials"}, "ground_state": {"method": "r²SCAN+rVV10", "program": "our DFT code", "energy_above_hull_meV_per_atom": 57, "magnetic_order": "none"}, "notes_on_the_results": {"notes": ["The basins leave out 4% of the cell, where the density is under 0.001 electrons per bohr³."]}, "run_times": {"this_property": ["Our DFT code, r²SCAN+rVV10 single point with Bader charges (16 atoms, 90 k-points): 14 s on 16 vCPUs (Intel Xeon)."]}}